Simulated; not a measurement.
{"title": "Ordered monolayers of R–COOH (R = dodecyl) on bare α-Al₂O₃(1-102)", "method": "Plane-wave PAW DFT in VASP 6.6.1, at 0 K with no vibrations. rev-vdW-DF2 relaxed the structures, and r²SCAN+rVV10, optB88-vdW and BEEF-vdW are single points on those. The three vdW-DFs use VASP's recommended PAW datasets at 500 eV, and r²SCAN+rVV10 harder ones at 600 eV. The single points have real-space projectors, a dipole correction and on a metal a finer mesh of k-points than the relaxations. Smearing is Gaussian, of 0.15 eV on a metal and otherwise 0.03, and energies are extrapolated to none. At each density, rigid molecules with extended chains were packed from random starts, the learned potential PET-MAD-S with D3 relaxed and varied the best of those, and DFT relaxed the lowest few. The free molecule is the lowest of up to four conformers, with its chain extended. A second search on the potential began from the lowest arrangements of the heads and their protons that it had found with ethyl tails.", "known_errors": "This kind of calculation missed our marks against measured monolayers, each of which was compared at its measured density, or else at the one with the lowest energy per molecule. For 33 layers the change of work function was off by 0.5 to 0.6 eV (69 to 87%, by the functional), mostly too negative, which is about as poor as guessing one value. Only 8 of those were measured from a clean face, and there rev-vdW-DF2 was off by 0.4 eV (56%). The tilts of 22 were off by 23° (109%), mostly too large. The thicknesses of 13 were off by 18%, and the densities of 18 by 19%, both mostly too small. The energies are unchecked. A second, harder search of 55 random layers found a packing over 0.1 eV lower for 3 of them, by up to 0.3 eV (16%). It moved their changes of work function, which depend strongly on the packing, by about 0.14 eV (12%) on average, and by up to 1.6 eV. Finer k-points moved 16 layers' energies by at most 0.02 eV (0.3% on average). The layer is a perfect crystal with at most three molecules in its cell, on a flat face. So small a cell can space the heads unevenly, which overstates a layer's crowding. A real layer has disordered chains, domains and pinholes, and may rebuild the face, as thiolates do on Cu, Ag and Au by binding adatoms. The search started from the stated form of the head, with acidic protons free to move, so another form may be lower. No barrier to forming the layer, or to its falling apart, was calculated. The energies leave out the entropy that a gas loses on binding, and any solvent, so they don't by themselves say which density forms. ", "face": {"name": "bare α-Al₂O₃(1-102)", "made": "The slab was cut from the bulk crystal, with 3 layers of five planes, of which the lowest is held. Its back is bare and relaxed. It keeps the lattice constants of r²SCAN+rVV10, and was relaxed again in each layer's own cell."}, "molecule": {"formula": "C₁₃H₂₆O₂", "smiles": "OC(=O)CCCCCCCCCCCC", "R": "dodecyl"}, "equation": "R–COOH → RCOO* + H*", "notation": "* marks what is on the face, and a negative energy is downhill from the clean face and the gas. The H* is on one of the face's anions. A tilt is from the face's normal, and the thickness runs from the clean face's highest atom to each molecule's highest, both other than H, and is averaged over the cell's molecules. The change of work function is that of the vacuum level over the face, against that under the slab. It leaves out band bending.", "layers": [{"molecules_per_nm²": 4.11, "area_per_molecule_Å²": 24.3, "molecules_in_the_cell": 1, "k_points": "4×3", "energy_of_the_equation_per_molecule_eV": {"rev-vdW-DF2": -3.92, "r²SCAN+rVV10": -4.19, "optB88-vdW": -4.47, "BEEF-vdW": -3.35}, "energy_per_area_in_rev-vdW-DF2_eV_per_nm²": -16.1, "change_of_work_function_eV": {"rev-vdW-DF2": -1.42, "r²SCAN+rVV10": -1.41, "optB88-vdW": -1.42, "BEEF-vdW": -1.34}, "tilt_of_each_tail_degrees": [46], "thickness_Å": 12.8, "gauche_bonds_within_the_cell's_tails": 0, "each_molecule's_bonds_to_the_face_Å": ["O–Al 1.91, O–Al 1.93"], "packings_relaxed_with_the_potential": 231, "DFT's_other_packings_above_it_eV_per_molecule": [0.05, 0.07]}, {"molecules_per_nm²": 2.74, "area_per_molecule_Å²": 36.5, "molecules_in_the_cell": 2, "k_points": "1×3", "energy_of_the_equation_per_molecule_eV": {"rev-vdW-DF2": -3.79, "r²SCAN+rVV10": -4.04, "optB88-vdW": -4.31, "BEEF-vdW": -3.36}, "energy_per_area_in_rev-vdW-DF2_eV_per_nm²": -10.4, "change_of_work_function_eV": {"rev-vdW-DF2": -1.04, "r²SCAN+rVV10": -1.03, "optB88-vdW": -1.04, "BEEF-vdW": -0.97}, "tilt_of_each_tail_degrees": [61, 62], "thickness_Å": 9.6, "gauche_bonds_within_the_cell's_tails": 0, "each_molecule's_bonds_to_the_face_Å": ["O–Al 1.88, O–Al 1.92", "O–Al 1.90, O–Al 1.91"], "packings_relaxed_with_the_potential": 480, "DFT's_other_packings_above_it_eV_per_molecule": [0.05, 0.08]}], "between_the_densities": {"molecules_per_nm²_with_the_lowest_energy_per_molecule": {"rev-vdW-DF2": 4.11, "r²SCAN+rVV10": 4.11, "optB88-vdW": 4.11, "BEEF-vdW": 2.74}, "one_density_is_within_0.05_eV_of_the_lowest_in_every_method": true, "energy_of_each_added_molecule_eV": {"from 2.74 to 4.11 per nm²": {"rev-vdW-DF2": -4.2, "r²SCAN+rVV10": -4.5, "optB88-vdW": -4.8, "BEEF-vdW": -3.3}}, "note": "An added molecule's energy is a small difference between two layers, which magnifies their errors several times."}, "structure_of_one_layer": {"molecules_per_nm²": 4.11, "cell_Å": [[4.185, -2.254, 0.0], [2.429, 4.509, 0.0], [0.0, 0.0, 48.0]], "atoms_Å": ["O 1.94 0.21 1.00 held", "O 2.41 2.87 1.00 held", "Al 1.07 1.70 1.41 held", "Al 4.14 2.96 1.41 held", "O 4.37 1.15 1.92 held", "O 3.61 -1.35 1.92 held", "Al 2.88 0.31 2.69 held", "Al 6.16 1.46 2.69 held", "O 1.77 1.75 3.13 held", "O 3.79 3.58 3.13 held", "O 5.49 1.72 4.43", "O 3.47 -0.10 4.43", "Al 4.41 3.18 4.82", "Al 5.28 -0.20 4.82", "O 1.23 0.34 5.54", "O 2.91 2.35 5.55", "Al 2.17 4.01 6.26", "Al 3.03 0.65 6.26", "O 2.84 -1.28 6.60", "O 4.85 0.53 6.63", "O 2.34 0.88 7.98", "O 2.76 3.64 7.96", "Al 5.45 0.10 8.37", "Al 2.14 -1.01 8.29", "O 4.67 1.81 9.04", "O 3.92 -0.71 9.16", "Al 3.18 1.01 9.83", "Al 2.25 4.28 9.81", "O 2.15 2.45 10.06", "O 1.67 -0.20 10.22", "O 3.90 0.84 11.59", "C 5.00 1.30 12.04", "O 5.61 2.32 11.53", "C 5.61 0.65 13.25", "C 6.72 1.47 13.89", "C 7.37 0.83 15.11", "C 8.45 1.74 15.70", "C 9.18 1.17 16.92", "C 10.23 2.12 17.49", "C 10.98 1.57 18.70", "C 12.01 2.54 19.26", "C 12.76 1.99 20.48", "C 13.78 2.96 21.06", "C 14.51 2.43 22.29", "C 15.52 3.41 22.87", "H 4.81 0.39 13.96", "H 6.00 -0.32 12.88", "H 7.50 1.68 13.13", "H 6.32 2.47 14.16", "H 7.81 -0.15 14.84", "H 6.61 0.61 15.88", "H 8.00 2.71 15.97", "H 9.19 1.97 14.91", "H 8.44 0.92 17.71", "H 9.66 0.21 16.65", "H 9.74 3.08 17.76", "H 10.96 2.38 16.69", "H 11.47 0.62 18.42", "H 10.25 1.31 19.49", "H 12.75 2.79 18.47", "H 11.52 3.49 19.53", "H 13.25 1.04 20.22", "H 12.02 1.73 21.27", "H 14.53 3.22 20.28", "H 13.29 3.92 21.31", "H 13.76 2.17 23.07", "H 15.01 1.48 22.04", "H 16.05 3.00 23.74", "H 15.03 4.35 23.18", "H 16.28 3.68 22.11", "H 1.96 -0.89 10.87"]}, "run_times": ["rev-vdW-DF2 relaxation of a molecule in VASP, with the learned potential PET-MAD-S choosing the steps, 2 runs (41 atoms): 335 to 336 s each on 32 vCPUs (AMD EPYC).", "single points of a molecule in VASP, in rev-vdW-DF2, optB88-vdW, BEEF-vdW (41 atoms): 373 s on 32 vCPUs (AMD EPYC).", "single points of a molecule in VASP, in r²SCAN+rVV10 (41 atoms): 443 s on 32 vCPUs (AMD EPYC).", "search over packings with the learned potential PET-MAD-S and D3, 6 runs (41 to 71 atoms): 157 to 499 s each on 16 vCPUs (AMD EPYC, Intel Xeon).", "rev-vdW-DF2 relaxation in VASP, with the learned potential PET-MAD-S choosing the steps, 9 runs (71 to 172 atoms): 251 to 1,291 s each on 32 vCPUs (AMD EPYC, Intel Xeon).", "rev-vdW-DF2 relaxation in VASP, with the learned potential PET-MAD-S choosing the steps, 2 runs (30 atoms): 349 to 496 s each on 16 vCPUs (AMD EPYC).", "single points in VASP, in rev-vdW-DF2, optB88-vdW, BEEF-vdW, 3 runs (71 to 172 atoms): 432 to 1,459 s each on 32 vCPUs (AMD EPYC, Intel Xeon).", "single points in VASP, in r²SCAN+rVV10, 4 runs (30 to 172 atoms): 304 to 2,048 s each on 32 vCPUs (AMD EPYC, Intel Xeon).", "single points in VASP, in rev-vdW-DF2, with spin, 2 runs (71 to 172 atoms): 271 to 1,272 s each on 32 vCPUs (AMD EPYC).", "single points in VASP, in rev-vdW-DF2, optB88-vdW, BEEF-vdW (30 atoms): 411 s on 16 vCPUs (AMD EPYC).", "search over packings with the learned potential PET-MAD-S and D3, 6 runs (112 to 172 atoms): 834 to 2,007 s each on 32 vCPUs (AMD EPYC, Intel Xeon)."]}